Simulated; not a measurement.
{"material": "I4/mmm Bi₂O₂Se(103) on C2/c Ba₂ZnO₃(001)", "family": "junctions of semiconductors and insulators", "design": {"substrate": "Ba2ZnO3", "film": "Bi2O2Se", "fit": 1}, "method": "One abrupt interface between two stoichiometric slabs in vacuum, at 0 K, with the film strained to the substrate. Indices are on the axes of each space group's standard setting. Each crystal was relaxed beforehand in r²SCAN+rVV10 in VASP. The learned potential PET-MAD ranked its faces and endings, and with D3 chose the arrangement, and but for magnetic metals and some other magnets set the film's thinning and inner displacements and each slab's far face, which DFT holds as they are. r²SCAN+rVV10 in our DFT code (PAW, 480 eV, dipole correction) relaxed up to 6 Å on each side of the interface, and the same atoms of each slab alone, for up to three pairs of endings. The values are those of the pair with the highest work of separation less the cost of its two cuts, which is the potential's less what the bare slabs gain in DFT. Band edges are those of the unstrained bulk crystals in HSE06, plus any spin–orbit shift, lined up by the atoms' potentials in each slab's middle, and followed to the interface along any field there. The spin–orbit shifts of Bi₂O₂Se are HSE06's own, on that build. They're how far the whole zone's edges move, against the mean potential, when the coupling is turned on. The spin–orbit shifts of Ba₂ZnO₃ are from r²SCAN in VASP.", "check_against_measurements": {"summary": "The valence offsets were compared with published measurements on 103 pairs, whatever face was measured, and the conduction offsets on 40, many of them derived from measured gaps. They were 0.91 and 0.93 eV off (root mean square). Half of the valence offsets were within 0.38 eV, but 19 missed by over 1 eV, and the worst by 3.9 eV. Sorted afterwards, those with a face that is said to be made neutral by a partly filled plane, or with a warning of a field, did no better than predicting no change, and those with a gap of over 6 eV were about 1.2 eV off. The work and the dipole are unchecked. About a fifth of the library was added after this comparison: most of its magnets, ordered alloys and semimetals, every crystal of over 24 atoms, and those with Pr, Nd or a noble gas.", "properties": {"valence offset": {"bar": "missed, with a mean error in a change of 0.92 eV, against a bar of 0.35 and 1.76 for predicting no change", "least_change_taken_as_resolved": "0.95 eV"}, "conduction offset": {"bar": "missed, with a mean error in a change of 0.70 eV, against a bar of 0.35 and 1.42 for predicting no change", "least_change_taken_as_resolved": "0.95 eV"}}}, "known_limit": "Our DFT code often warns that a k-mesh, which is shifted off Γ, lacks the crystal's symmetry. For 107 bulk crystals with that warning, the HSE06 gaps were within 0.1 eV of VASP's. Its effect on the slabs is untested.", "warnings": ["Nothing tests how far the two crystals would react in time, or whether this interface could be grown. Other faces, endings or oxygen contents can give very different values."], "caution": "Some of these results are doubtful; see the notes after them.", "substrate": {"formula": "Ba2ZnO3", "space_group": "C2/c", "lattice_lengths_A": [5.803, 11.328, 12.557], "face": "(001)", "cells_in_the_ending": 1, "outer_planes_before_relaxing": "O, Ba at 0.5 Å, BaO at 1.4 Å, Zn at 1.6 Å", "on_the_relaxed_bare_face": "each element's outermost atom lies at a depth of 0.0 Å for O, 0.3 Å for Ba and 1.3 Å for Zn", "hse06_gap_eV": 4.47, "r2scan_rvv10_gap_without_spin_orbit_coupling_eV": 3.44, "spin_orbit_coupling_included": true, "bare_ionisation_energy_eV": 5.2, "bare_electron_affinity_eV": 0.74}, "film": {"formula": "Bi2O2Se", "space_group": "I4/mmm", "lattice_lengths_A": [3.884, 3.884, 12.224], "face": "(103)", "cells_in_the_ending": 1, "outer_planes_before_relaxing": "O, BiSe at 0.6 Å, Bi at 0.9 Å, O at 1.4 Å", "on_the_relaxed_bare_face": "each element's outermost atom lies at a depth of 0.0 Å for O, 0.6 Å for Bi and 0.8 Å for Se", "note": "The lattice lengths are the unstrained crystal's, and the bare levels the strained film's.", "hse06_gap_eV": 0.86, "r2scan_rvv10_gap_without_spin_orbit_coupling_eV": 0.85, "spin_orbit_coupling_included": true, "bare_ionisation_energy_eV": 5.5, "bare_electron_affinity_eV": 4.65}, "fit": "3 cells of Bi₂O₂Se(103) on 3 of Ba₂ZnO₃(001), with [33-1] along [310], in 98.6 Å² and 228 atoms; the film is strained by +3.1% and −2.8% in the plane and −0.1% along its normal", "values": {"valence_offset_eV": 1.29, "conduction_offset_eV": -2.33, "work_of_separation_J_per_m2": 0.98, "shortest_distance_across_A": 2.12, "interface_dipole_eV": 1.58, "alignment": "straddling (type I), with the lower conduction edge in Bi₂O₂Se and the higher valence edge in Bi₂O₂Se"}, "standard_errors": {}, "definitions": {"valence_offset_eV": "The film's valence edge less the substrate's.", "conduction_offset_eV": "The film's conduction edge less the substrate's.", "work_of_separation_J_per_m2": "The energy to part the interface into two relaxed slabs, with the film still strained.", "shortest_distance_across_A": "The shortest distance between an atom of the substrate and one of the film.", "interface_dipole_eV": "How far joining raises the film's levels against the substrate's, from where a common vacuum level puts them."}, "search": ["the learned potential PET-MAD, with D3's dispersion, relaxed 32 placings, and has a work of separation of 1.00 J/m² for this one", "Ba₂ZnO₃ ends, before relaxing and in one cell of its face, in O, Ba at 0.5 Å, BaO at 1.4 Å, Zn at 1.6 Å", "Bi₂O₂Se ends, before relaxing and in one cell of its face, in O, BiSe at 0.6 Å, Bi at 0.9 Å, O at 1.4 Å"], "other_endings": [], "bonding": "shortest distance across 2.12 Å (Bi–O, the film's atom first); contacts within 1.17 times their covalent radii and 0.7 Å of both atoms' shortest: Bi–O 3.0 per nm² at 2.12–2.31 Å, O–Ba 4.1 per nm² at 2.73–2.86 Å, Se–Ba 4.1 per nm² at 3.30–3.66 Å", "structure": {"cell_A": [[8.704, 5.664, 0.0], [-8.704, 5.664, 0.0], [0.0, 0.0, 53.76]], "symbols": "O Ba O Ba Zn O O Zn Ba O Ba O O Ba O Ba Zn O O Zn Ba O Ba O O Ba O Ba Zn O O Zn Ba O Ba O O Ba O Ba Zn O O Zn Ba O Ba O O Ba O Ba Zn O O Zn Ba O Ba O O Ba O Ba Zn O O Zn Ba O Ba O O Ba O Ba Zn O O Zn Ba O Ba O O Ba O Ba Zn O O Zn Ba O Ba O O Ba O Ba Zn O O Zn Ba O Ba O O Bi Se Bi O O Bi Se Bi O O Bi Se Bi O O Bi Se Bi O O Bi Se Bi O O Bi Se Bi O O Bi Se Bi O O Bi Se Bi O O Bi Se Bi O O Bi Se Bi O O Bi Se Bi O O Bi Se Bi O O Bi Se Bi O O Bi Se Bi O O Bi Se Bi O O Bi Se Bi O O Bi Se Bi O O Bi Se Bi O O Bi Se Bi O O Bi Se Bi O O Bi Se Bi O O Bi Se Bi O O Bi Se Bi O O Bi Se Bi O", "substrate_atoms": 108, "positions_from_the_learned_potential_A": [[-5.1, 4.36, 6.64], [0.28, 9.94, 6.96], [0.01, 7.61, 7.8], [3.23, 7.99, 8.01], [0.35, 5.69, 7.97], [2.01, 5.61, 9.1], [-6.74, 4.57, 9.13], [-2.2, 5.65, 10.22], [0.68, 7.97, 10.4], [3.86, 7.58, 10.61], [-5.11, 4.48, 11.32], [0.54, 10.21, 11.86], [0.85, 6.78, 12.72], [-2.2, 6.84, 13.23], [-5.4, 3.73, 13.96], [0.7, 9.0, 14.2], [-5.11, 5.64, 14.34], [-3.47, 5.63, 15.42], [-0.57, 6.74, 15.42], [-7.63, 5.64, 16.51], [-4.74, 3.34, 16.64], [1.36, 9.39, 16.89], [1.06, 6.84, 17.61], [-1.98, 6.78, 18.13], [-4.58, 4.55, 18.99], [1.05, 10.13, 19.49], [0.8, 7.57, 20.19], [3.99, 7.97, 20.4], [1.04, 5.64, 20.6], [2.64, 5.63, 21.71], [-6.08, 4.64, 21.6], [-1.47, 5.86, 22.71], [1.42, 7.87, 22.79], [-1.14, 7.75, 22.87], [-4.36, 4.36, 23.67], [1.7, 9.96, 24.27], [6.51, 4.36, 6.64], [3.18, 4.28, 6.96], [2.92, 1.95, 7.8], [-2.57, 7.99, 8.01], [-5.45, 5.69, 7.97], [-3.8, 5.61, 9.1], [4.86, 4.57, 9.13], [-8.0, 5.65, 10.22], [-5.12, 7.97, 10.4], [-1.95, 7.58, 10.61], [6.49, 4.48, 11.32], [3.44, 4.55, 11.86], [-4.96, 6.78, 12.72], [0.7, 1.18, 13.23], [-2.5, 9.39, 13.96], [3.6, 3.34, 14.2], [6.5, 5.64, 14.34], [8.14, 5.63, 15.42], [-6.37, 6.74, 15.42], [3.97, 5.64, 16.51], [-1.84, 9.0, 16.64], [4.26, 3.73, 16.89], [-4.74, 6.84, 17.61], [0.92, 1.12, 18.13], [-1.68, 10.21, 18.99], [3.96, 4.47, 19.54], [-5.01, 7.61, 20.21], [-1.88, 8.01, 20.42], [-4.76, 5.7, 20.58], [-3.13, 5.65, 21.67], [5.57, 4.57, 21.79], [-7.23, 5.71, 22.87], [-4.36, 8.01, 22.94], [1.76, 1.95, 23.04], [-1.31, 9.91, 24.08], [3.81, 4.53, 24.33], [0.7, 4.36, 6.64], [-2.62, 4.28, 6.96], [-2.89, 1.95, 7.8], [0.33, 2.32, 8.01], [6.15, 5.69, 7.97], [7.81, 5.61, 9.1], [-0.94, 4.57, 9.13], [3.6, 5.65, 10.22], [-2.22, 2.31, 10.4], [0.96, 1.92, 10.61], [0.69, 4.48, 11.32], [-2.36, 4.55, 11.86], [6.65, 6.78, 12.72], [3.6, 6.84, 13.23], [0.4, 3.73, 13.96], [-2.2, 3.34, 14.2], [0.69, 5.64, 14.34], [2.33, 5.63, 15.42], [5.23, 6.74, 15.42], [-1.83, 5.64, 16.51], [1.06, 3.34, 16.64], [-1.54, 3.73, 16.89], [6.87, 6.84, 17.61], [3.82, 6.78, 18.13], [1.23, 4.55, 18.99], [-1.84, 4.47, 19.51], [-2.04, 1.89, 20.31], [1.06, 2.31, 20.48], [6.87, 5.62, 20.72], [8.38, 5.63, 22.02], [-0.26, 4.58, 21.69], [4.28, 5.7, 22.82], [-1.57, 2.3, 22.97], [4.65, 7.59, 22.93], [1.22, 4.29, 23.92], [-1.51, 4.74, 24.27], [2.2, 7.13, 47.12], [4.46, 7.13, 46.58], [6.99, 5.25, 46.31], [1.35, 5.23, 46.23], [3.51, 5.25, 45.75], [4.85, 7.13, 44.4], [-1.56, 1.47, 44.02], [1.23, 7.15, 43.74], [3.99, 5.24, 43.38], [6.18, 5.25, 42.94], [-1.02, 1.47, 41.61], [1.24, 5.25, 41.1], [4.0, 7.14, 40.9], [6.75, 5.24, 40.7], [0.31, 10.91, 40.18], [1.74, 5.25, 38.81], [4.0, 5.25, 38.29], [-1.94, 1.48, 38.09], [0.81, 7.13, 37.89], [3.07, 7.14, 37.37], [4.51, 5.25, 36.0], [6.77, 5.25, 35.48], [0.82, 5.26, 35.28], [3.57, 7.13, 35.08], [5.84, 7.14, 34.56], [7.27, 5.25, 33.19], [0.82, 7.14, 32.67], [3.59, 5.26, 32.47], [6.33, 7.13, 32.27], [-0.11, 1.47, 31.76], [1.36, 7.16, 30.38], [3.57, 7.15, 29.73], [6.31, 5.25, 29.66], [0.48, 1.46, 29.42], [2.69, 5.21, 28.98], [4.15, 7.14, 27.54], [-2.47, 1.83, 27.24], [0.4, 11.01, 26.97], [3.63, 5.16, 26.45], [5.8, 5.24, 26.26], [-6.5, 5.25, 47.12], [-4.25, 5.24, 46.58], [-1.71, 3.36, 46.31], [1.35, 9.01, 46.23], [3.51, 9.02, 45.75], [-3.86, 5.25, 44.4], [-1.56, 5.25, 44.02], [-7.47, 5.26, 43.74], [-4.71, 3.36, 43.38], [-2.53, 3.36, 42.94], [-1.02, 5.25, 41.61], [1.24, 9.03, 41.1], [-4.7, 5.26, 40.9], [-1.96, 3.35, 40.7], [0.31, 3.36, 40.18], [1.74, 9.02, 38.81], [-4.7, 3.36, 38.29], [-1.94, 5.26, 38.09], [-7.9, 5.24, 37.89], [-5.63, 5.25, 37.37], [-4.2, 3.36, 36.0], [-1.94, 3.36, 35.48], [0.82, 9.03, 35.28], [-5.13, 5.24, 35.08], [-2.87, 5.25, 34.56], [-1.44, 3.36, 33.19], [-7.88, 5.25, 32.67], [-5.12, 3.37, 32.47], [-2.37, 5.24, 32.27], [-0.11, 5.25, 31.76], [-7.37, 5.24, 30.4], [-4.95, 5.23, 29.65], [-2.4, 3.39, 29.64], [0.47, 5.18, 29.34], [2.62, 9.04, 28.88], [-4.56, 5.41, 27.52], [-2.23, 5.28, 26.21], [0.43, 3.4, 26.99], [2.28, 9.2, 26.36], [-3.14, 3.35, 25.9], [2.2, 3.36, 47.12], [4.46, 3.36, 46.58], [-1.71, 7.14, 46.31], [1.35, 1.46, 46.23], [-5.19, 7.13, 45.75], [4.85, 3.36, 44.4], [-1.56, 9.02, 44.02], [1.23, 3.37, 43.74], [-4.71, 7.13, 43.38], [-2.53, 7.14, 42.94], [-1.02, 9.02, 41.61], [1.24, 1.48, 41.1], [4.0, 3.37, 40.9], [-1.96, 7.13, 40.7], [0.31, 7.14, 40.18], [1.74, 1.47, 38.81], [-4.7, 7.14, 38.29], [-1.94, 9.03, 38.09], [0.81, 3.35, 37.89], [3.07, 3.36, 37.37], [-4.2, 7.14, 36.0], [-1.94, 7.14, 35.48], [0.82, 1.48, 35.28], [3.57, 3.35, 35.08], [-2.87, 9.02, 34.56], [-1.44, 7.14, 33.19], [0.82, 3.36, 32.67], [-5.12, 7.14, 32.47], [-2.37, 9.02, 32.27], [-0.11, 9.02, 31.76], [1.32, 3.38, 30.4], [3.54, 3.36, 30.01], [-2.38, 7.14, 29.69], [0.52, 9.04, 29.59], [-6.04, 7.18, 28.95], [4.34, 3.2, 27.45], [-2.19, 9.2, 27.6], [0.62, 7.12, 26.17], [-5.44, 7.09, 26.62], [-3.77, 6.57, 25.19]], "relaxed_positions_A": [[-5.1, 4.36, 6.64], [0.28, 9.94, 6.96], [0.01, 7.61, 7.8], [3.23, 7.99, 8.01], [0.35, 5.69, 7.97], [2.01, 5.61, 9.1], [-6.74, 4.57, 9.13], [-2.2, 5.65, 10.22], [0.68, 7.97, 10.4], [3.86, 7.58, 10.61], [-5.11, 4.48, 11.32], [0.54, 10.21, 11.86], [0.85, 6.78, 12.72], [-2.2, 6.84, 13.23], [-5.4, 3.73, 13.96], [0.7, 9.0, 14.2], [-5.11, 5.64, 14.34], [-3.47, 5.63, 15.42], [-0.57, 6.74, 15.42], [-7.63, 5.64, 16.51], [-4.74, 3.34, 16.64], [1.36, 9.39, 16.89], [1.06, 6.84, 17.61], [-1.98, 6.78, 18.13], [-4.58, 4.55, 18.99], [1.05, 10.14, 19.49], [0.79, 7.58, 20.18], [3.98, 7.98, 20.41], [1.04, 5.65, 20.6], [2.64, 5.65, 21.71], [-6.08, 4.63, 21.59], [-1.46, 5.86, 22.72], [1.42, 7.88, 22.78], [-1.14, 7.75, 22.87], [-4.36, 4.36, 23.66], [1.71, 9.96, 24.26], [6.51, 4.36, 6.64], [3.18, 4.28, 6.96], [2.92, 1.95, 7.8], [-2.57, 7.99, 8.01], [-5.45, 5.69, 7.97], [-3.8, 5.61, 9.1], [4.86, 4.57, 9.13], [-8.0, 5.65, 10.22], [-5.12, 7.97, 10.4], [-1.95, 7.58, 10.61], [6.49, 4.48, 11.32], [3.44, 4.55, 11.86], [-4.96, 6.78, 12.72], [0.7, 1.18, 13.23], [-2.5, 9.39, 13.96], [3.6, 3.34, 14.2], [6.5, 5.64, 14.34], [8.14, 5.63, 15.42], [-6.37, 6.74, 15.42], [3.97, 5.64, 16.51], [-1.84, 9.0, 16.64], [4.26, 3.73, 16.89], [-4.74, 6.84, 17.61], [0.92, 1.12, 18.13], [-1.68, 10.21, 18.99], [3.96, 4.49, 19.54], [-5.0, 7.63, 20.21], [-1.89, 8.01, 20.41], [-4.76, 5.71, 20.58], [-3.13, 5.65, 21.67], [5.58, 4.57, 21.8], [-7.22, 5.72, 22.88], [-4.37, 8.01, 22.94], [1.76, 1.96, 23.04], [-1.32, 9.92, 24.06], [3.78, 4.51, 24.32], [0.7, 4.36, 6.64], [-2.62, 4.28, 6.96], [-2.89, 1.95, 7.8], [0.33, 2.32, 8.01], [6.15, 5.69, 7.97], [7.81, 5.61, 9.1], [-0.94, 4.57, 9.13], [3.6, 5.65, 10.22], [-2.22, 2.31, 10.4], [0.96, 1.92, 10.61], [0.69, 4.48, 11.32], [-2.36, 4.55, 11.86], [6.65, 6.78, 12.72], [3.6, 6.84, 13.23], [0.4, 3.73, 13.96], [-2.2, 3.34, 14.2], [0.69, 5.64, 14.34], [2.33, 5.63, 15.42], [5.23, 6.74, 15.42], [-1.83, 5.64, 16.51], [1.06, 3.34, 16.64], [-1.54, 3.73, 16.89], [6.87, 6.84, 17.61], [3.82, 6.78, 18.13], [1.23, 4.55, 18.99], [-1.84, 4.48, 19.51], [-2.04, 1.89, 20.3], [1.07, 2.31, 20.48], [6.87, 5.63, 20.71], [8.38, 5.66, 22.02], [-0.25, 4.58, 21.69], [4.28, 5.7, 22.83], [-1.57, 2.29, 22.95], [4.65, 7.59, 22.93], [1.21, 4.3, 23.92], [-1.52, 4.75, 24.28], [2.21, 7.13, 47.12], [4.46, 7.13, 46.58], [7.0, 5.25, 46.32], [1.36, 5.23, 46.23], [3.52, 5.25, 45.75], [4.86, 7.13, 44.4], [-1.55, 1.47, 44.02], [1.24, 7.15, 43.74], [4.0, 5.24, 43.38], [6.18, 5.25, 42.94], [-1.01, 1.47, 41.62], [1.25, 5.25, 41.1], [4.01, 7.14, 40.9], [6.76, 5.24, 40.7], [0.32, 10.91, 40.19], [1.75, 5.25, 38.81], [4.01, 5.25, 38.29], [-1.93, 1.48, 38.09], [0.81, 7.13, 37.9], [3.08, 7.14, 37.38], [4.51, 5.25, 36.0], [6.77, 5.25, 35.48], [0.83, 5.26, 35.28], [3.58, 7.13, 35.09], [5.84, 7.14, 34.57], [7.28, 5.25, 33.19], [0.83, 7.14, 32.67], [3.59, 5.26, 32.48], [6.34, 7.13, 32.28], [-0.1, 1.47, 31.76], [1.38, 7.17, 30.38], [3.56, 7.15, 29.72], [6.31, 5.23, 29.64], [0.47, 1.46, 29.42], [2.68, 5.22, 28.98], [4.17, 7.13, 27.54], [-2.47, 1.85, 27.22], [0.4, 11.01, 26.95], [3.63, 5.16, 26.45], [5.8, 5.21, 26.23], [-6.5, 5.25, 47.12], [-4.24, 5.24, 46.58], [-1.7, 3.36, 46.32], [1.36, 9.01, 46.23], [3.52, 9.02, 45.75], [-3.85, 5.25, 44.4], [-1.55, 5.25, 44.02], [-7.46, 5.26, 43.74], [-4.7, 3.36, 43.38], [-2.52, 3.36, 42.94], [-1.01, 5.25, 41.62], [1.25, 9.03, 41.1], [-4.69, 5.26, 40.9], [-1.95, 3.35, 40.7], [0.32, 3.36, 40.19], [1.75, 9.02, 38.81], [-4.69, 3.36, 38.29], [-1.93, 5.26, 38.09], [-7.89, 5.24, 37.9], [-5.62, 5.25, 37.38], [-4.19, 3.36, 36.0], [-1.93, 3.36, 35.48], [0.83, 9.03, 35.28], [-5.13, 5.24, 35.09], [-2.86, 5.25, 34.57], [-1.43, 3.36, 33.19], [-7.87, 5.25, 32.67], [-5.11, 3.37, 32.48], [-2.36, 5.24, 32.28], [-0.1, 5.25, 31.76], [-7.36, 5.23, 30.4], [-4.97, 5.24, 29.63], [-2.36, 3.38, 29.63], [0.46, 5.18, 29.34], [2.61, 9.03, 28.85], [-4.59, 5.42, 27.51], [-2.24, 5.29, 26.2], [0.49, 3.39, 27.01], [2.3, 9.2, 26.36], [-3.15, 3.37, 25.9], [2.21, 3.36, 47.12], [4.46, 3.36, 46.58], [-1.7, 7.14, 46.32], [1.36, 1.46, 46.23], [-5.19, 7.13, 45.75], [4.86, 3.36, 44.4], [-1.55, 9.02, 44.02], [1.24, 3.37, 43.74], [-4.7, 7.13, 43.38], [-2.52, 7.14, 42.94], [-1.01, 9.02, 41.62], [1.25, 1.48, 41.1], [4.01, 3.37, 40.9], [-1.95, 7.13, 40.7], [0.32, 7.14, 40.19], [1.75, 1.47, 38.81], [-4.69, 7.14, 38.29], [-1.93, 9.03, 38.09], [0.81, 3.35, 37.9], [3.08, 3.36, 37.38], [-4.19, 7.14, 36.0], [-1.93, 7.14, 35.48], [0.83, 1.48, 35.28], [3.58, 3.35, 35.09], [-2.86, 9.02, 34.57], [-1.43, 7.14, 33.19], [0.83, 3.36, 32.67], [-5.11, 7.14, 32.48], [-2.36, 9.02, 32.28], [-0.1, 9.02, 31.76], [1.32, 3.38, 30.4], [3.53, 3.37, 29.98], [-2.37, 7.14, 29.69], [0.52, 9.04, 29.59], [-6.05, 7.17, 28.94], [4.32, 3.2, 27.46], [-2.2, 9.19, 27.57], [0.64, 7.1, 26.19], [-5.47, 7.09, 26.61], [-3.77, 6.56, 25.19]], "largest_force_eV_per_A": 0.035}, "notes_on_the_results": {"warnings": ["The joined cell has rearranged, moving an atom of O in Bi₂O₂Se by 1.2 Å, and another search could end elsewhere.", "The crystals have begun to react or mix, and the values include that. These atoms have lost at least half of their shortest bonds to their own crystal, and are bonded to the other: 1 Bi of Bi₂O₂Se (from O to O).", "The comparison with measurements had no search of the whole zone, and took every spin–orbit shift from r²SCAN, so it doesn't test how the edges of Bi₂O₂Se are found here."]}, "run_times": ["structure search with the learned potential PET-MAD and D3 (228 atoms): 646 s on 16 vCPUs (AMD EPYC).", "r²SCAN+rVV10 potentials and edges of a bulk crystal in our DFT code, 2 runs (5 to 24 atoms): 5 to 14 s each on 16 vCPUs (AMD EPYC).", "HSE06 band edges of a bulk crystal in our DFT code (24 atoms): 9 s on 60 vCPUs (AMD EPYC).", "HSE06 band edges of a bulk crystal in our DFT code (5 atoms): 6 s on 16 vCPUs (AMD EPYC).", "r²SCAN+rVV10 relaxation of a slab in our DFT code, 3 runs (108 to 228 atoms): 134 to 834 s each on 16 vCPUs (Intel Xeon).", "r²SCAN+rVV10 single point of a slab in our DFT code, 3 runs (108 to 228 atoms): 63 to 451 s each on 16 vCPUs (Intel Xeon).", "HSE06 band edges of Ba₂ZnO₃, at listed points and over the zone, in our DFT code (24 atoms): 32 s on 16 vCPUs (Intel Xeon).", "HSE06 band edges of Bi₂O₂Se, at listed points and over the zone, in our DFT code (5 atoms): 14 s on 16 vCPUs (AMD EPYC).", "HSE06 band edges of Bi₂O₂Se over the zone, without and with spin–orbit coupling, each started from r²SCAN, in our DFT code (5 atoms): 34 s on 16 vCPUs (Intel Xeon)."]}